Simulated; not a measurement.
{"formula": "Hf2RhPt", "space_group": "Pmc2_1", "property": "plasma frequency and Fermi velocity", "method": {"name": "r²SCAN", "program": "The DFT code and BoltzTraP2 26.3.1", "known_error": "In our tests on 28 metals, its plasma frequencies missed the measured ones by 13% in the median and were mostly too high, most of all in the magnets Fe and FeSn, at 1.7 and 2.6 times the measured."}, "notes": ["BoltzTraP2 interpolated the bands from 240 irreducible k-points. The sums over the Fermi surface are at 300 K, without spin–orbit coupling. The plasma frequency is Drude's, unscreened. All electrons are taken to have one mean free path λ, which isn't calculated. Correlations that make electrons heavier are left out."], "structure": {"cell": {"a": 4.389, "b": 5.358, "c": 6.187}, "sites": [["Hf", "2a", 0, 0.1109, 0], ["Hf", "2b", 0.5, 0.3935, 0.3504], ["Rh", "2a", 0, 0.4245, 0.6286], ["Pt", "2b", 0.5, 0.0931, 0.7183]], "relaxed_in": "r²SCAN", "starting_structure": "a guess, made by putting other elements into another crystal's structure, and relaxing or resizing it with learned potentials"}, "values": {"plasma_frequency_eV": 3.23, "rms_fermi_velocity_1e5_m_per_s": 3.12, "resistivity_times_mean_free_path_1e-16_ohm_m2": 16.0, "lowest_plasma_frequency_eV": 3.1, "highest_plasma_frequency_eV": 3.4, "resistivity_times_mean_free_path_along_best_axis_1e-16_ohm_m2": 14.2, "resistivity_times_mean_free_path_along_worst_axis_1e-16_ohm_m2": 17.9}, "ground_state": {"method": "r²SCAN", "program": "dft", "energy_above_hull_meV_per_atom": 30, "magnetic_order": "none"}, "notes_on_the_results": {"notes": ["The plasma frequency is 3.40 eV along c, 3.18 along b and 3.10 along a, with a root mean square of 3.23. On their own k-mesh, these sums have 0.75 states per eV and atom at the Fermi level.", "The resistivity times λ is 14.2 × 10⁻¹⁶ Ω m² along c, 16.1 along b and 17.9 along a, with a harmonic mean of 16.0."]}, "run_times": {"this_property": ["r²SCAN single point with band energies (8 atoms, 336 k-points, bands at 100 k-points): 35 s on 4 vCPUs (AMD EPYC).", "r²SCAN single point with band energies, 2 runs (8 atoms, 336 k-points): 20 s (bands at 240 k-points) and 24 s (bands at 320 k-points) on 16 vCPUs (AMD EPYC).", "BoltzTraP2, band interpolation and Boltzmann transport, 2 runs (8 atoms, 6 bands): 2 s (100 irreducible k-points) and 2 s (240 irreducible k-points) on 4 vCPUs (AMD EPYC).", "Together these used 14 vCPU-minutes."]}}